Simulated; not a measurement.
{"film": "amorphous In–Ga–Zn oxide (In:Ga:Zn = 10:1:1)", "defect": "two H in an oxygen vacancy", "series": "Pairs of H in oxygen vacancies in amorphous In–Ga–Zn oxide (In:Ga:Zn = 10:1:1), from site to site", "method": "Plane-wave PAW DFT in our DFT code, at the one k-point (¼, ¼, ¼) and at the film's own fixed lattice. r²SCAN found the structures, with the middle of a smooth cutoff at 330 eV in the searches and then at 540 eV. HSE06, DD-PBE0 and HISS are single points at those structures, at 510 eV. DD-PBE0 has 1/ε∞ = 0.25 of exact exchange, by the film's calculated ε∞, and HISS is a double range-separated hybrid. An even number of electrons was relaxed without spin, and then tested for a lower magnetic state in r²SCAN, but in the hybrids only at saddles with a narrow gap. \"HSE06, relaxed\" is no single point, but has each structure converged again in HSE06. At each charge DFT relaxed starting structures about the site, and for a full shell that stayed there a learned potential proposed more. The lowest form at the site was taken, which needn't be the lowest in the cell. Where hops were searched, it then settled, step by step, into any lower minimum that it reaches with its electrons kept, either over less than 0.2 eV or, if that minimum is no hop away, by a way no higher than its lowest hop. Values are for the settled form unless they say otherwise. At charge 0 only forms with both H on metals were searched, and others may lie lower. At +2, which was searched less widely, the pair is H₂, or one H on metal with a hydroxyl near it. A hop moves an O or H by over 1.5 Å to another site, or changes what an H is bonded to. It keeps any trapped electrons at every minimum and saddle on its way, and in r²SCAN has a barrier back of at least 0.15 eV. Its barrier is r²SCAN's highest saddle over the start, with no zero-point energy or correction for images. Where it has several, those within 0.1 eV of that one were tested too, and some lower ones, as where its prefactor is large. Its rate adds the waiting time over any of them that lengthens the wait by a quarter or more in some method. An untested one may still be the slowest. A rate is along that one way, and counts no time in any minimum but the start. A hop's end may fall further. A single hop may be undone, so these aren't the activation energies of diffusion. Climbing-image nudged elastic bands (NEBs) ran towards the likeliest neighbouring minima. A saddle was sought at each hump, and any that converged was relaxed down both sides, until saddles, or NEBs with no hump, joined the two ends, or a few rounds had run. The lowest hops found are given, with each sort of end in turn. Rates are from harmonic transition-state theory with quantum modes and no thermal expansion, times Skodje and Truhlar's tunnelling factor for a parabolic barrier. A prefactor is one saddle's rate divided by exp(−barrier/kT), so it includes the zero-point energy, which the barrier leaves out. Every method's rate has r²SCAN's prefactor, in which any other mode within 15 cm⁻¹ of zero counts as 15. The modes are the whole cell's, at the lower cutoff. Structures and charges are r²SCAN's. In, Ga and Zn count as bonded to O within 2.65, 2.35 and 2.5 Å, and to H within 2.45, 2.2 and 2.25. A bond to O is broken or made if it passes that by 0.15 Å on both sides. Coordinates are in Å from the O, the vacant site, the H or the middle of two H.", "film's_making": "The film is modelled by 7 cubic, periodic and stoichiometric cells of 177 atoms, with no surface and no hydrogen of their own. A learned potential cooled each from a melt, at 30 K/ps from 1,900 to 700 K, at no pressure. Most compositions were cooled more slowly, but those like this one then tend to crystallise. 1 more of this film's cells was dropped for beginning to crystallise. r²SCAN relaxed the cells to zero pressure, though a cube keeps a shear stress of about 1 GPa, and aged them: it put a vacancy (neutral, and +2) or a proton at each O, or a hydride beside each metal atom, relaxed, undid that and relaxed again, and kept any form that was over 0.04 eV lower with no O–O or metal–metal bond. A wider search can still find lower ones. A sputtered or ALD film isn't made so, and its structure may differ.", "known_errors": "At 34 sites r²SCAN's search was repeated with twice the effort and another seed. Of their 50 lowest barriers, 37 stayed within 0.05 eV. The rest moved by a median of 24%, and three several-fold, mostly as the defect began in another form. At the full cutoff and with opposite finite differences, 12 hops' r²SCAN prefactors moved by 0.08 of a decade (root mean square; 20%), but the harmonic approximation itself wasn't tested. Converged again in cells eight times as large, in r²SCAN at the lower cutoff, 61 barriers moved by 0.10 eV (root mean square; 12% of their mean), and most where the defect rearranges the film widely. Nine more had saddles whose filled level lay over r²SCAN's conduction edge or within 0.3 eV of it, and at least four of those ionised. Even with their electrons kept at the defect, the nine fell by 25% on average (17% in HSE06 at those structures), and two by over 75%. At the same structures, 31 r²SCAN barriers differed in VASP by 0.05 eV (root mean square; 6%). Against the RPA at the same structures, 36 barriers of defects with H were on average 12% lower in r²SCAN, and 7 to 8% in HSE06 and DD-PBE0, while HISS's scattered by 12%. For 24 of bare vacancies, the root mean square difference was 5% in HSE06 and DD-PBE0, 10% in r²SCAN and 14% in HISS.", "lab_check": "We found no measured barrier or rate that is known to be this defect's, so these values are unchecked. Models of films' anneals and transistors' drift that were built on like calculations have missed their tests against measurements.", "cell": {"atoms": "In60 Ga6 Zn6 O105", "side_Å": 13.31, "film's_density_g/cm³": 6.57}, "site": "cell 2, site 77 (In2GaZn), an O that was chosen at random, apart from its cell's others", "charges": [{"charge": "0", "start": {"vacant_O_site_in_the_perfect_film": {"its_metals_(and_how_many_O_each_has)": "Zn at 1.97 Å (4 O), In at 2.13 Å (6 O), Ga at 2.15 Å (5 O), In at 2.21 Å (5 O)", "Bader_charge_e": -1.29, "electron's_potential_energy_over_the_mean_at_O_eV": 0.16}, "hydrogen_is": "two H on metals", "hydrogen": [{"nearest_O_Å": 2.548, "its_metals": "In at 1.89 Å (4 O), In at 1.93 Å (5 O)", "other_H_Å": 2.068, "Bader_charge_e": -0.43}, {"nearest_O_Å": 2.397, "its_metals": "Zn at 1.61 Å (3 O), Ga at 1.75 Å (4 O)", "other_H_Å": 2.068, "Bader_charge_e": -0.46}]}, "search": "31 relaxations at neighbouring places, 16 NEBs and 17 saddles", "ionising": "It can give electrons to the conduction band, as it becomes one H on metal and a hydroxyl. In r²SCAN the lowest such way found has its top 0.49 eV over the start. That is only an upper bound, and has no rate, since the band lies well over its true edge at this k-point. That way is lower than any hop that was found at this charge, so in r²SCAN it would probably ionise first.", "hops": [{"hop": "H moves among the metals", "saddles_on_the_way": 1, "at_the_highest": "a rearrangement on the way", "H_moves_Å": [0.64, 3.32], "film's_change": {"furthest_move": "O by 0.74 Å", "move_over_0.5_Å": "1 O", "bonds_broken": "1 Zn–O"}, "saddle": {"its_unstable_mode_moves_most": "O", "hydrogen": [{"nearest_O_Å": 2.696, "its_metals": "In at 1.91 Å (5 O), In at 2.07 Å (4 O)", "other_H_Å": 4.217, "Bader_charge_e": -0.47}, {"nearest_O_Å": 2.181, "its_metals": "Zn at 1.64 Å (3 O), In at 1.91 Å (5 O), In at 2.29 Å (5 O)", "other_H_Å": 4.217, "Bader_charge_e": -0.43}], "moving_O's_metals": "Ga at 1.82 Å (4 O), Ga at 1.84 Å (4 O), In at 2.53 Å (6 O)", "atoms_within_3.5_Å_of_the_moving_O_xyz": "O 0.00 0.00 0.00; Ga -0.72 0.25 -1.65; Ga 1.64 -0.76 0.32; H 0.28 1.03 1.91; In -1.94 -1.54 0.47; Zn 0.60 2.34 0.98; O -1.81 -1.28 -1.72; O -1.18 -0.87 2.41; O 0.61 -0.43 -2.74; O 1.52 -2.48 -0.27; O 2.25 -0.40 2.01; O -1.46 1.85 -1.96; O -3.06 0.25 0.56; In -2.00 1.14 2.18; O -1.31 2.82 1.08; O 3.22 -0.43 -0.68; In 0.65 -0.18 3.34; O 2.59 2.32 0.16", "imaginary_wavenumber_cm⁻¹": 98}, "end": {"hydrogen_is": "two H on metals", "hydrogen": [{"nearest_O_Å": 2.691, "its_metals": "In at 1.91 Å (5 O), In at 2.13 Å (4 O)", "other_H_Å": 4.273, "Bader_charge_e": -0.47}, {"nearest_O_Å": 2.229, "its_metals": "Zn at 1.69 Å (4 O), In at 1.85 Å (5 O), In at 2.19 Å (5 O)", "other_H_Å": 4.273, "Bader_charge_e": -0.44}]}, "end_over_the_start_eV": {"r²SCAN": 1.22, "HSE06": 1.25, "DD-PBE0": 1.26, "HISS": 1.37, "HSE06, relaxed": 1.22}, "barrier_eV": {"r²SCAN": 1.4, "HSE06": 1.44, "DD-PBE0": 1.45, "HISS": 1.58, "HSE06, relaxed": 1.46}, "barrier's_range_across_methods": {"eV": 0.19, "percent_of_their_mean": 13}, "repeats": [{"method": "Exact exchange with RPA correlation in our DFT code, on r²SCAN's orbitals, with a screening cutoff of 200 eV and at the same k-point and structures. The program warns of so coarse a mesh, but in one InGaZnO₄ cell a 2×2×2 one moved a level and two barriers by under 0.01 eV (about 1% of a barrier).", "barrier_eV": 1.47}], "zero-point_change_eV": -0.04, "rates": {"100 °C": {"prefactor_THz": 7.3, "log10_of_the_rate_per_second": {"r²SCAN": -6.0, "HSE06": -6.6, "DD-PBE0": -6.7, "HISS": -8.5, "HSE06, relaxed": -6.8}, "range_in_decades": 2.5, "H's_rate_over_D's": 1.2}, "250 °C": {"prefactor_THz": 6.1, "log10_of_the_rate_per_second": {"r²SCAN": -0.7, "HSE06": -1.1, "DD-PBE0": -1.2, "HISS": -2.5, "HSE06, relaxed": -1.2}, "range_in_decades": 1.8, "H's_rate_over_D's": 1.1}, "400 °C": {"prefactor_THz": 5.6, "log10_of_the_rate_per_second": {"r²SCAN": 2.3, "HSE06": 2.0, "DD-PBE0": 1.9, "HISS": 0.9, "HSE06, relaxed": 1.9}, "range_in_decades": 1.4, "H's_rate_over_D's": 1.1}}}, {"hop": "H moves among the metals", "saddles_on_the_way": 2, "H_moves_Å": [4.81, 1.46], "film's_change": {"furthest_move": "O by 1.21 Å", "move_over_0.5_Å": "5 O and 1 In", "bonds_broken": "5 In–O", "bonds_made": "2 In–O and 1 Zn–O"}, "saddle": {"its_unstable_mode_moves_most": "H", "hydrogen": [{"nearest_O_Å": 2.192, "its_metals": "In at 2.15 Å (5 O)", "other_H_Å": 2.78, "Bader_charge_e": -0.38}, {"nearest_O_Å": 2.672, "its_metals": "In at 1.94 Å (5 O), In at 1.97 Å (4 O)", "other_H_Å": 2.78, "Bader_charge_e": -0.47}], "atoms_within_3.5_Å_of_the_moving_H_xyz": "H 0.00 0.00 0.00; In 2.14 0.12 0.19; O 1.25 0.92 -1.54; O -1.10 -1.81 -1.03; O 0.98 1.04 1.91; Ga -2.32 -0.99 0.08; O -1.59 -0.93 1.79; O 1.53 -1.84 1.12; H -1.26 2.46 0.28; In -0.03 2.55 -1.22; In -0.07 -0.97 -2.66; Ga -0.11 -2.04 2.02; Zn -1.10 0.90 2.51; O -3.24 0.51 -0.31; O 1.57 -2.28 -2.00", "imaginary_wavenumber_cm⁻¹": 391}, "end": {"hydrogen_is": "two H on metals", "hydrogen": [{"nearest_O_Å": 2.122, "its_metals": "In at 1.82 Å (5 O), In at 1.89 Å (5 O)", "other_H_Å": 4.479, "Bader_charge_e": -0.42}, {"nearest_O_Å": 2.674, "its_metals": "In at 1.96 Å (5 O), In at 2.03 Å (4 O)", "other_H_Å": 4.479, "Bader_charge_e": -0.48}]}, "end_over_the_start_eV": {"r²SCAN": 0.66, "HSE06": 0.48, "DD-PBE0": 0.49, "HISS": 0.39, "HSE06, relaxed": 0.47}, "barrier_eV": {"r²SCAN": 1.62, "HSE06": 1.72, "DD-PBE0": 1.73, "HISS": 1.97, "HSE06, relaxed": 1.72}, "barrier's_range_across_methods": {"eV": 0.35, "percent_of_their_mean": 20}, "zero-point_change_eV": -0.15, "rates": {"100 °C": {"prefactor_THz": 3300.0, "log10_of_the_rate_per_second": {"HSE06": -7.8, "DD-PBE0": -7.9, "HISS": -11.1, "HSE06, relaxed": -7.8}, "range_in_decades": 3.3, "H's_rate_over_D's": 2.9}, "250 °C": {"prefactor_THz": 1400.0, "log10_of_the_rate_per_second": {"HSE06": -1.5, "DD-PBE0": -1.6, "HISS": -3.8, "HSE06, relaxed": -1.5}, "range_in_decades": 2.4, "H's_rate_over_D's": 2.1}, "400 °C": {"prefactor_THz": 920.0, "log10_of_the_rate_per_second": {"HSE06": 2.1, "DD-PBE0": 2.0, "HISS": 0.2, "HSE06, relaxed": 2.1}, "range_in_decades": 1.8, "H's_rate_over_D's": 1.8}}, "notes": ["At the saddle, in r²SCAN, the highest filled level lies over the conduction edge or within 0.3 eV of it, so in a larger cell the band may take its electrons."]}, {"hop": "from two H on metals to one H on metal and a hydroxyl", "saddles_on_the_way": 2, "H_moves_Å": [2.87, 2.99], "film's_change": {"furthest_move": "In by 1.12 Å", "move_over_0.5_Å": "1 In and 2 O", "bonds_broken": "4 In–O", "bonds_made": "1 In–O"}, "saddle": {"its_unstable_mode_moves_most": "H", "hydrogen": [{"nearest_O_Å": 2.329, "its_metals": "In at 1.80 Å (3 O), In at 2.05 Å (5 O)", "other_H_Å": 3.461, "Bader_charge_e": -0.44}, {"nearest_O_Å": 1.447, "next_O_Å": 2.42, "between_those_O_Å": 3.0, "nearest_O's_metals": "Ga at 1.85 Å (4 O), In at 2.19 Å (6 O), In at 2.21 Å (5 O)", "its_metals": "In at 1.77 Å (3 O), Ga at 2.10 Å (4 O)", "other_H_Å": 3.461, "Bader_charge_e": -0.03}], "atoms_within_3.5_Å_of_the_moving_H_xyz": "H 0.00 0.00 0.00; O 1.25 0.65 0.35; In -0.87 -1.00 -1.18; Ga 0.74 -0.11 1.96; O -1.13 1.89 -1.00; O -0.72 1.03 2.30; In -2.15 1.41 0.79; In 0.69 2.64 -0.44; O 0.72 -1.98 1.83; O 0.91 -2.34 -1.35; O 0.23 0.00 -3.23; In 3.38 0.67 -0.16; H -1.56 -2.56 -1.73; O -2.40 -0.20 -2.51", "imaginary_wavenumber_cm⁻¹": 1002}, "end": {"hydrogen_is": "one H on metal and a hydroxyl", "hydrogen": [{"nearest_O_Å": 2.411, "its_metals": "In at 1.83 Å (2 O), In at 1.88 Å (5 O)", "other_H_Å": 3.196, "Bader_charge_e": -0.45}, {"nearest_O_Å": 1.019, "next_O_Å": 1.52, "between_those_O_Å": 2.52, "nearest_O's_metals": "In at 2.14 Å (5 O), In at 2.19 Å (6 O), In at 2.37 Å (2 O)", "other_H_Å": 3.196, "Bader_charge_e": 0.62}], "trapped_electrons": {"of_the_highest_filled_level": "In with 2 O has 26% (and gains 0.98 e), In with 4 O has 7% (and gains 0.19 e), Zn with 4 O has 5% (and gains 0.10 e)", "closest_of_those_metals": "In–In at 2.94 Å, against 3.26 in the perfect film"}}, "end_over_the_start_eV": {"r²SCAN": 0.36, "HSE06": 0.21, "DD-PBE0": 0.22, "HISS": 0.36, "HSE06, relaxed": 0.2}, "barrier_eV": {"r²SCAN": 2.24, "HSE06": 2.17, "DD-PBE0": 2.19, "HISS": 2.32, "HSE06, relaxed": 2.18}, "barrier's_range_across_methods": {"eV": 0.15, "percent_of_their_mean": 7}, "zero-point_change_eV": -0.06, "rates": {"100 °C": {"prefactor_THz": 390.0, "log10_of_the_rate_per_second": {"r²SCAN": -15.6, "HSE06": -14.7, "DD-PBE0": -14.9, "HISS": -16.8, "HSE06, relaxed": -14.8}, "range_in_decades": 2.1, "H's_rate_over_D's": 2.7}, "250 °C": {"prefactor_THz": 210.0, "log10_of_the_rate_per_second": {"r²SCAN": -7.2, "HSE06": -6.6, "DD-PBE0": -6.7, "HISS": -8.1, "HSE06, relaxed": -6.7}, "range_in_decades": 1.5, "H's_rate_over_D's": 1.9}, "400 °C": {"prefactor_THz": 170.0, "log10_of_the_rate_per_second": {"r²SCAN": -2.5, "HSE06": -2.0, "DD-PBE0": -2.1, "HISS": -3.2, "HSE06, relaxed": -2.1}, "range_in_decades": 1.1, "H's_rate_over_D's": 1.7}}}]}], "note_on_the_runs": "A run of rough relaxations has up to four, with the time of all and the steps of the longest.", "run_times": ["rough r²SCAN relaxations of a search, in our DFT code, 8 runs (178 atoms): 412 to 747 s each on 8 vCPUs (AMD EPYC).", "rough r²SCAN bands, with their saddles and descents, in our DFT code, 16 runs (178 atoms): 145 to 3,613 s each on 8 vCPUs (AMD EPYC).", "r²SCAN saddle search and single point, in our DFT code, 4 runs (178 atoms): 408 to 708 s each on 8 vCPUs (AMD EPYC).", "single points in HSE06, DD-PBE0, HISS, with the search for lower states, in our DFT code, 6 runs (178 atoms): 40 to 127 s each on one H200.", "HSE06 saddle search and single point, in our DFT code, 3 runs (178 atoms): 29 to 35 s each on one H200.", "r²SCAN relaxation and single point, in our DFT code, 3 runs (178 atoms): 308 to 413 s each on 8 vCPUs (AMD EPYC).", "HSE06 relaxation and single point, in our DFT code, 3 runs (178 atoms): 26 to 30 s each on one H200.", "the whole cell's rough r²SCAN force constants, by finite differences, in our DFT code, 4 runs (178 atoms): 203 to 223 s each on one H200.", "single point with r²SCAN, then the RPA, in our DFT code, 2 runs (178 atoms): 105 to 107 s each on one H200."]}